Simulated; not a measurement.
{"material": "Pnma GdScO₃(110) on Fm-3m Li₂O(111)", "family": "junctions of semiconductors and insulators", "design": {"substrate": "Li2O", "film": "GdScO3", "fit": 1}, "method": "One abrupt interface between two stoichiometric slabs in vacuum, at 0 K, with the film strained to the substrate. Indices are on the axes of each space group's standard setting. Each crystal was relaxed beforehand in r²SCAN+rVV10 in VASP. The learned potential PET-MAD ranked its faces and endings, and with D3 chose the arrangement, and but for magnetic metals and some other magnets set the film's thinning and inner displacements and each slab's far face, which DFT holds as they are. r²SCAN+rVV10 in our DFT code (PAW, 480 eV, dipole correction) relaxed up to 6 Å on each side of the interface, and the same atoms of each slab alone, for up to three pairs of endings. The values are those of the pair with the highest work of separation less the cost of its two cuts, which is the potential's less what the bare slabs gain in DFT. Band edges are those of the unstrained bulk crystals in HSE06, plus any spin–orbit shift from r²SCAN in VASP, lined up by the atoms' potentials in each slab's middle, and followed to the interface along any field there.", "check_against_measurements": {"summary": "The valence offsets were compared with published measurements on 103 pairs, whatever face was measured, and the conduction offsets on 40, many of them derived from measured gaps. They were 0.91 and 0.93 eV off (root mean square). Half of the valence offsets were within 0.38 eV, but 19 missed by over 1 eV, and the worst by 3.9 eV. Sorted afterwards, those with a face that is said to be made neutral by a partly filled plane, or with a warning of a field, did no better than predicting no change, and those with a gap of over 6 eV were about 1.2 eV off. The work and the dipole are unchecked. About a fifth of the library was added after this comparison: most of its magnets, ordered alloys and semimetals, every crystal of over 24 atoms, and those with Pr, Nd or a noble gas.", "properties": {"valence offset": {"bar": "missed, with a mean error in a change of 0.92 eV, against a bar of 0.35 and 1.76 for predicting no change", "least_change_taken_as_resolved": "0.95 eV"}, "conduction offset": {"bar": "missed, with a mean error in a change of 0.70 eV, against a bar of 0.35 and 1.42 for predicting no change", "least_change_taken_as_resolved": "0.95 eV"}}}, "known_limit": "Where our DFT code holds a lanthanide's 4f shell in the core, it uses pslibrary's PAW files with an added f projector. That projector was set by agreement with VASP, so a repeat in VASP isn't wholly independent. Our DFT code often warns that a k-mesh, which is shifted off Γ, lacks the crystal's symmetry. For 107 bulk crystals with that warning, the HSE06 gaps were within 0.1 eV of VASP's. Its effect on the slabs is untested.", "warnings": ["The 4f electrons of Gd are held in the core, as for a trivalent atom, by pslibrary's PAW files with an added f projector that was set by agreement with VASP.", "Nothing tests how far the two crystals would react in time, or whether this interface could be grown. Other faces, endings or oxygen contents can give very different values."], "caution": "Some of these results are doubtful; see the notes after them.", "substrate": {"formula": "Li2O", "space_group": "Fm-3m", "lattice_lengths_A": [4.565, 4.565, 4.565], "face": "(111)", "cells_in_the_ending": 1, "outer_planes_before_relaxing": "Li, O at 0.7 Å, Li at 1.3 Å, Li at 2.6 Å", "on_the_relaxed_bare_face": "each element's outermost atom lies at a depth of 0.0 Å for Li and 0.6 Å for O", "hse06_gap_eV": 6.67, "r2scan_rvv10_gap_without_spin_orbit_coupling_eV": 5.72, "spin_orbit_coupling_included": false, "bare_ionisation_energy_eV": 4.97, "bare_electron_affinity_eV": -1.69}, "film": {"formula": "GdScO3", "space_group": "Pnma", "lattice_lengths_A": [5.74, 7.91, 5.451], "face": "(110)", "cells_in_the_ending": 1, "outer_planes_before_relaxing": "Gd, O₂ at 0.4 Å, O at 0.9 Å, Sc₂ at 1.5 Å (the cut goes through a plane of GdO₄, and leaves it partly filled, with O₂)", "on_the_relaxed_bare_face": "each element's outermost atom lies at a depth of 0.0 Å for Gd, 0.1 Å for O and 1.1 Å for Sc", "note": "The lattice lengths are the unstrained crystal's, and the bare levels the strained film's.", "hse06_gap_eV": 6.28, "r2scan_rvv10_gap_without_spin_orbit_coupling_eV": 5.03, "spin_orbit_coupling_included": true, "bare_ionisation_energy_eV": 5.9, "bare_electron_affinity_eV": -0.38}, "fit": "1 cell of GdScO₃(110) on 6 of Li₂O(111), with [001] along [1-21], in 54.1 Å² and 206 atoms; the film is strained by +2.5% and −0.9% in the plane and −0.4% along its normal", "values": {"valence_offset_eV": -0.55, "conduction_offset_eV": -0.93, "work_of_separation_J_per_m2": 0.91, "shortest_distance_across_A": 1.77, "interface_dipole_eV": 0.38, "alignment": "staggered (type II), with the lower conduction edge in GdScO₃ and the higher valence edge in Li₂O"}, "standard_errors": {}, "definitions": {"valence_offset_eV": "The film's valence edge less the substrate's.", "conduction_offset_eV": "The film's conduction edge less the substrate's.", "work_of_separation_J_per_m2": "The energy to part the interface into two relaxed slabs, with the film still strained.", "shortest_distance_across_A": "The shortest distance between an atom of the substrate and one of the film.", "interface_dipole_eV": "How far joining raises the film's levels against the substrate's, from where a common vacuum level puts them."}, "search": ["the learned potential PET-MAD, with D3's dispersion, relaxed 32 placings of 2 pairs of endings, and has a work of separation of 1.09 J/m² for this one", "Li₂O ends, before relaxing and in one cell of its face, in Li, O at 0.7 Å, Li at 1.3 Å, Li at 2.6 Å", "GdScO₃ ends, before relaxing and in one cell of its face, in Gd, O₂ at 0.4 Å, O at 0.9 Å, Sc₂ at 1.5 Å (the cut goes through a plane of GdO₄, and leaves it partly filled, with O₂)", "the potential has no spin, and was given Y in place of Gd"], "other_endings": ["in the same DFT with GdScO₃ ending in O₂, GdO at 0.7 Å, Sc₂ at 1.4 Å, GdO at 2.1 Å (the cut goes through a plane of GdO₃, and leaves it partly filled, with O₂), which ranks 0.09 J/m² behind: valence offset −1.07 eV, conduction offset −1.45 eV, dipole +1.46 eV and work of separation 0.92 J/m², with a bare ionisation energy of 7.50 eV for GdScO₃ and O–Li nearest across (its joined cell's furthest atom, of O, moved 0.76 Å)"], "bonding": "shortest distance across 1.77 Å (O–Li, the film's atom first); contacts within 1.17 times their covalent radii and 0.7 Å of both atoms' shortest: O–Li 7.4 per nm² at 1.77–1.96 Å, Gd–O 1.8 per nm² at 2.26 Å, Gd–Li 1.8 per nm² at 2.75 Å", "structure": {"cell_A": [[0.0, 5.591, 0.0], [-9.683, 0.0, 0.0], [0.0, 0.0, 50.4]], "symbols": "Li O Li Li O Li Li O Li Li O Li Li O Li Li O Li Li O Li Li O Li Li O Li Li O Li Li O Li Li O Li Li O Li Li O Li Li O Li Li O Li Li O Li Li O Li Li O Li Li O Li Li O Li Li O Li Li O Li Li O Li Li O Li Li O Li Li O Li Li O Li Li O Li Li O Li Li O Li Li O Li Li O Li Li O Li Li O Li Li O Li Li O Li Li O Li Li O Li Li O Li Li O Li Li O Li Gd O O O Sc Sc O Gd O O O O Gd O Sc Sc O Gd O O O O Gd O Sc Sc O Gd O O O O Gd O Sc Sc O Gd O O O O Gd O Sc Sc O Gd O O O O Gd O Sc Sc O Gd O O O O Gd O Sc Sc O Gd O O O O Gd O Sc Sc O O O Gd", "substrate_atoms": 126, "positions_from_the_learned_potential_A": [[-6.45, 1.86, 6.83], [-8.07, 2.79, 7.46], [-4.84, 0.93, 8.12], [-8.07, 2.79, 9.43], [-4.84, 0.93, 10.09], [-6.45, 1.86, 10.73], [-4.84, 0.93, 12.04], [-6.46, 1.86, 12.7], [-8.07, 2.8, 13.36], [-6.46, 1.86, 14.67], [-8.07, 2.8, 15.33], [-4.84, 0.93, 15.99], [-8.07, 2.8, 17.31], [-4.84, 0.93, 17.97], [-6.46, 1.86, 18.63], [-4.85, 0.93, 19.93], [-6.45, 1.86, 20.58], [-8.04, 2.82, 21.24], [-6.43, 1.85, 22.56], [-6.52, 5.57, 23.18], [-5.07, 0.78, 24.11], [-8.07, 4.66, 6.83], [-9.68, 5.59, 7.46], [-6.45, 3.73, 8.12], [-9.68, 5.59, 9.43], [-6.45, 3.73, 10.09], [-8.07, 4.66, 10.73], [-6.46, 3.73, 12.04], [-8.07, 4.66, 12.7], [0.0, 5.59, 13.36], [-8.07, 4.66, 14.67], [0.0, 5.59, 15.33], [-6.46, 3.73, 15.99], [0.0, 5.59, 17.31], [-6.46, 3.73, 17.97], [-8.07, 4.66, 18.63], [-6.44, 3.72, 19.93], [-8.08, 4.67, 20.58], [-9.65, 0.05, 21.22], [-8.05, 4.67, 22.57], [-8.07, 2.84, 23.2], [-6.46, 3.68, 23.93], [-3.23, 1.86, 6.83], [-4.84, 2.79, 7.46], [-1.61, 0.93, 8.12], [-4.84, 2.79, 9.43], [-1.61, 0.93, 10.09], [-3.23, 1.86, 10.73], [-1.61, 0.93, 12.04], [-3.23, 1.86, 12.7], [-4.84, 2.8, 13.36], [-3.23, 1.86, 14.67], [-4.84, 2.8, 15.33], [-1.61, 0.93, 15.99], [-4.84, 2.8, 17.31], [-1.61, 0.93, 17.97], [-3.23, 1.86, 18.63], [-1.62, 0.94, 19.93], [-3.23, 1.83, 20.61], [-4.82, 2.73, 21.28], [-3.14, 1.59, 22.7], [-3.29, 5.38, 23.22], [-1.08, 1.75, 24.3], [-4.84, 4.66, 6.83], [-6.45, 5.59, 7.46], [-3.22, 3.73, 8.12], [-6.46, 5.59, 9.43], [-3.22, 3.73, 10.09], [-4.84, 4.66, 10.73], [-3.23, 3.73, 12.04], [-4.84, 4.66, 12.7], [-6.46, 5.59, 13.36], [-4.84, 4.66, 14.67], [-6.46, 5.59, 15.33], [-3.23, 3.73, 15.99], [-6.46, 5.59, 17.31], [-3.23, 3.73, 17.97], [-4.84, 4.66, 18.63], [-3.25, 3.71, 19.92], [-4.85, 4.63, 20.6], [-6.5, 0.01, 21.22], [-4.99, 4.68, 22.55], [-4.87, 2.69, 23.27], [-3.29, 3.55, 23.19], [-9.68, 1.86, 6.83], [-1.61, 2.79, 7.46], [-8.06, 0.93, 8.12], [-1.61, 2.79, 9.43], [-8.06, 0.93, 10.09], [-9.68, 1.86, 10.73], [-8.07, 0.93, 12.04], [-0.0, 1.86, 12.7], [-1.61, 2.8, 13.36], [-0.0, 1.86, 14.67], [-1.61, 2.8, 15.33], [-8.07, 0.93, 15.99], [-1.61, 2.8, 17.31], [-8.07, 0.93, 17.97], [-0.0, 1.86, 18.63], [-8.07, 0.95, 19.91], [-9.67, 1.88, 20.56], [-1.64, 2.83, 21.21], [-9.68, 1.96, 22.46], [-0.01, 0.16, 23.32], [-8.05, 1.02, 23.79], [-1.61, 4.66, 6.83], [-3.23, 5.59, 7.46], [-9.68, 3.73, 8.12], [-3.23, 5.59, 9.43], [-9.68, 3.73, 10.09], [-1.61, 4.66, 10.73], [-0.0, 3.73, 12.04], [-1.61, 4.66, 12.7], [-3.23, 5.59, 13.36], [-1.61, 4.66, 14.67], [-3.23, 5.59, 15.33], [-0.0, 3.73, 15.99], [-3.23, 5.59, 17.31], [-0.0, 3.73, 17.97], [-1.61, 4.66, 18.63], [-9.67, 3.74, 19.93], [-1.61, 4.69, 20.57], [-3.26, 5.53, 21.2], [-1.53, 4.81, 22.54], [-1.59, 2.95, 23.05], [-9.65, 3.84, 23.9], [-3.46, 2.28, 43.57], [-5.39, 1.27, 43.53], [-3.67, 4.37, 43.42], [-1.33, 2.94, 43.1], [-1.87, 4.76, 42.45], [-6.78, 2.07, 42.42], [-3.01, 1.02, 41.88], [-4.9, 5.19, 41.75], [-0.21, 0.06, 41.7], [-8.24, 3.06, 41.36], [-6.95, 0.49, 41.29], [-5.38, 2.96, 41.26], [-0.6, 2.13, 41.18], [-2.6, 3.9, 40.8], [-3.65, 2.18, 40.17], [-8.48, 4.9, 40.4], [-4.7, 0.5, 39.67], [-6.78, 2.08, 39.36], [-1.88, 1.46, 39.36], [-0.23, 3.9, 39.15], [-8.73, 1.04, 39.09], [-7.08, 4.24, 38.88], [-2.2, 4.91, 38.83], [-4.24, 3.27, 38.54], [-5.31, 4.97, 38.0], [-0.47, 2.17, 38.0], [-6.37, 1.08, 37.4], [-8.37, 5.04, 37.11], [-3.52, 0.11, 37.1], [-1.91, 3.23, 36.86], [-0.69, 0.46, 36.81], [-8.74, 2.88, 36.6], [-3.92, 2.27, 36.57], [-5.91, 3.9, 36.29], [-6.98, 2.17, 35.69], [-2.14, 4.97, 35.69], [-8.05, 0.45, 35.08], [-0.36, 2.09, 34.8], [-5.22, 1.47, 34.78], [-3.59, 3.89, 34.56], [-2.36, 1.13, 34.51], [-0.76, 4.24, 34.27], [-5.59, 4.89, 34.26], [-7.58, 3.27, 33.98], [-8.65, 4.97, 33.37], [-3.81, 2.17, 33.37], [-0.03, 1.08, 32.77], [-2.03, 5.04, 32.48], [-6.86, 0.11, 32.47], [-5.26, 3.23, 32.23], [-4.03, 0.46, 32.18], [-2.4, 2.88, 31.97], [-7.26, 2.27, 31.94], [-9.25, 3.9, 31.66], [-0.64, 2.17, 31.06], [-5.48, 4.97, 31.06], [-1.7, 0.47, 30.51], [-3.74, 2.12, 30.24], [-8.54, 1.46, 30.18], [-6.89, 3.84, 29.99], [-5.71, 1.1, 29.88], [-4.07, 4.27, 29.68], [-8.84, 4.89, 29.72], [-1.3, 3.29, 29.42], [-2.31, 4.99, 28.86], [-7.12, 2.13, 28.65], [-3.36, 1.13, 28.26], [-5.32, 4.97, 27.84], [-0.52, 0.14, 27.87], [-8.67, 3.31, 27.87], [-7.35, 0.3, 27.63], [-5.73, 2.9, 27.3], [-1.03, 2.37, 27.41], [-2.96, 3.83, 27.14], [-4.03, 2.04, 26.6], [-8.86, 4.85, 26.69], [-4.64, 0.25, 25.9], [-2.17, 1.48, 25.72], [-0.52, 3.84, 25.67], [-2.5, 5.03, 25.31]], "relaxed_positions_A": [[-6.45, 1.86, 6.83], [-8.07, 2.79, 7.46], [-4.84, 0.93, 8.12], [-8.07, 2.79, 9.43], [-4.84, 0.93, 10.09], [-6.45, 1.86, 10.73], [-4.84, 0.93, 12.04], [-6.46, 1.86, 12.7], [-8.07, 2.8, 13.36], [-6.46, 1.86, 14.67], [-8.07, 2.8, 15.33], [-4.84, 0.93, 15.99], [-8.07, 2.8, 17.31], [-4.84, 0.93, 17.97], [-6.46, 1.86, 18.63], [-4.84, 0.93, 19.94], [-6.45, 1.85, 20.6], [-8.07, 2.79, 21.27], [-6.42, 1.84, 22.58], [-6.51, 5.56, 23.22], [-5.06, 0.78, 24.17], [-8.07, 4.66, 6.83], [-9.68, 5.59, 7.46], [-6.45, 3.73, 8.12], [-9.68, 5.59, 9.43], [-6.45, 3.73, 10.09], [-8.07, 4.66, 10.73], [-6.46, 3.73, 12.04], [-8.07, 4.66, 12.7], [0.0, 5.59, 13.36], [-8.07, 4.66, 14.67], [0.0, 5.59, 15.33], [-6.46, 3.73, 15.99], [0.0, 5.59, 17.31], [-6.46, 3.73, 17.97], [-8.07, 4.66, 18.63], [-6.44, 3.71, 19.96], [-8.07, 4.66, 20.59], [-9.64, 0.03, 21.24], [-8.04, 4.66, 22.56], [-8.06, 2.82, 23.23], [-6.46, 3.68, 23.94], [-3.23, 1.86, 6.83], [-4.84, 2.79, 7.46], [-1.61, 0.93, 8.12], [-4.84, 2.79, 9.43], [-1.61, 0.93, 10.09], [-3.23, 1.86, 10.73], [-1.61, 0.93, 12.04], [-3.23, 1.86, 12.7], [-4.84, 2.8, 13.36], [-3.23, 1.86, 14.67], [-4.84, 2.8, 15.33], [-1.61, 0.93, 15.99], [-4.84, 2.8, 17.31], [-1.61, 0.93, 17.97], [-3.23, 1.86, 18.63], [-1.61, 0.94, 19.95], [-3.23, 1.83, 20.63], [-4.81, 2.72, 21.31], [-3.09, 1.59, 22.79], [-3.29, 5.39, 23.29], [-1.12, 2.25, 24.64], [-4.84, 4.66, 6.83], [-6.45, 5.59, 7.46], [-3.22, 3.73, 8.12], [-6.46, 5.59, 9.43], [-3.22, 3.73, 10.09], [-4.84, 4.66, 10.73], [-3.23, 3.73, 12.04], [-4.84, 4.66, 12.7], [-6.46, 5.59, 13.36], [-4.84, 4.66, 14.67], [-6.46, 5.59, 15.33], [-3.23, 3.73, 15.99], [-6.46, 5.59, 17.31], [-3.23, 3.73, 17.97], [-4.84, 4.66, 18.63], [-3.24, 3.71, 19.94], [-4.84, 4.64, 20.62], [-6.49, 0.01, 21.23], [-4.98, 4.69, 22.58], [-4.87, 2.7, 23.31], [-3.3, 3.57, 23.24], [-9.68, 1.86, 6.83], [-1.61, 2.79, 7.46], [-8.06, 0.93, 8.12], [-1.61, 2.79, 9.43], [-8.06, 0.93, 10.09], [-9.68, 1.86, 10.73], [-8.07, 0.93, 12.04], [0.0, 1.86, 12.7], [-1.61, 2.8, 13.36], [0.0, 1.86, 14.67], [-1.61, 2.8, 15.33], [-8.07, 0.93, 15.99], [-1.61, 2.8, 17.31], [-8.07, 0.93, 17.97], [0.0, 1.86, 18.63], [-8.07, 0.95, 19.92], [-9.68, 1.87, 20.59], [-1.63, 2.84, 21.24], [-9.75, 1.88, 22.57], [0.06, 0.08, 23.27], [-8.05, 0.99, 23.79], [-1.61, 4.66, 6.83], [-3.23, 5.59, 7.46], [-9.68, 3.73, 8.12], [-3.23, 5.59, 9.43], [-9.68, 3.73, 10.09], [-1.61, 4.66, 10.73], [0.0, 3.73, 12.04], [-1.61, 4.66, 12.7], [-3.23, 5.59, 13.36], [-1.61, 4.66, 14.67], [-3.23, 5.59, 15.33], [0.0, 3.73, 15.99], [-3.23, 5.59, 17.31], [0.0, 3.73, 17.97], [-1.61, 4.66, 18.63], [-9.68, 3.73, 19.94], [-1.62, 4.69, 20.59], [-3.25, 5.55, 21.23], [-1.51, 4.81, 22.57], [-1.6, 2.96, 23.1], [-9.56, 3.89, 23.9], [-3.46, 2.28, 43.73], [-5.39, 1.28, 43.69], [-3.68, 4.37, 43.58], [-1.34, 2.95, 43.27], [-1.87, 4.77, 42.61], [-6.79, 2.08, 42.58], [-3.02, 1.03, 42.04], [-4.9, 5.2, 41.91], [-0.22, 0.07, 41.86], [-8.25, 3.07, 41.52], [-6.95, 0.5, 41.45], [-5.39, 2.97, 41.42], [-0.6, 2.13, 41.34], [-2.61, 3.91, 40.96], [-3.65, 2.19, 40.33], [-8.48, 4.91, 40.56], [-4.7, 0.51, 39.83], [-6.79, 2.09, 39.52], [-1.88, 1.47, 39.53], [-0.23, 3.91, 39.31], [-8.73, 1.05, 39.25], [-7.08, 4.25, 39.04], [-2.2, 4.91, 38.99], [-4.24, 3.28, 38.71], [-5.31, 4.98, 38.16], [-0.47, 2.18, 38.16], [-6.38, 1.09, 37.56], [-8.37, 5.05, 37.27], [-3.52, 0.12, 37.26], [-1.92, 3.23, 37.02], [-0.69, 0.47, 36.97], [-8.74, 2.89, 36.76], [-3.92, 2.27, 36.73], [-5.91, 3.91, 36.45], [-6.98, 2.18, 35.85], [-2.14, 4.98, 35.85], [-8.06, 0.46, 35.24], [-0.36, 2.09, 34.96], [-5.22, 1.48, 34.94], [-3.59, 3.9, 34.72], [-2.36, 1.13, 34.67], [-0.76, 4.25, 34.44], [-5.59, 4.9, 34.43], [-7.58, 3.28, 34.14], [-8.65, 4.98, 33.53], [-3.81, 2.18, 33.53], [-0.04, 1.09, 32.93], [-2.03, 5.05, 32.64], [-6.86, 0.12, 32.63], [-5.26, 3.23, 32.4], [-4.03, 0.47, 32.34], [-2.4, 2.89, 32.13], [-7.26, 2.27, 32.1], [-9.25, 3.91, 31.82], [-0.64, 2.18, 31.22], [-5.48, 4.98, 31.22], [-1.7, 0.51, 30.62], [-3.75, 2.12, 30.39], [-8.58, 1.5, 30.28], [-6.87, 3.83, 30.12], [-5.74, 1.08, 30.02], [-4.06, 4.31, 29.86], [-8.86, 4.89, 29.84], [-1.3, 3.34, 29.6], [-2.32, 5.0, 28.97], [-7.14, 2.13, 28.79], [-3.34, 1.14, 28.37], [-5.33, 4.99, 27.99], [-0.57, 0.09, 27.9], [-8.67, 3.32, 27.99], [-7.42, 0.29, 27.79], [-5.74, 2.89, 27.47], [-1.04, 2.35, 27.59], [-2.98, 3.86, 27.27], [-4.05, 2.07, 26.72], [-8.84, 4.82, 26.77], [-4.65, 0.28, 26.01], [-2.22, 1.55, 25.83], [-0.49, 3.77, 25.72], [-2.49, 5.09, 25.38]], "largest_force_eV_per_A": 0.06}, "notes_on_the_results": {"warnings": ["GdScO₃'s bare levels, and so the dipole, are those of its partly filled plane, and may be far from a real surface's. So may the line-up, where the crystals hardly bond.", "The joined cell has rearranged, moving an atom of Li in Li₂O by 1.6 Å, and another search could end elsewhere.", "The crystals have begun to react or mix, and the values include that. These atoms have lost at least half of their shortest bonds to their own crystal, and are bonded to the other: 1 Li of Li₂O (from O to O)."]}, "run_times": ["structure search with the learned potential PET-MAD and D3 (206 atoms): 438 s on 16 vCPUs (Intel Xeon).", "r²SCAN+rVV10 potentials and edges of a bulk crystal in our DFT code (3 atoms): 4 s on 16 vCPUs (AMD EPYC).", "HSE06 band edges of a bulk crystal in our DFT code (3 atoms): 4 s on 16 vCPUs (AMD EPYC).", "r²SCAN+rVV10 potentials and edges of a bulk crystal in our DFT code (20 atoms): 10 s on 16 vCPUs (AMD EPYC).", "HSE06 band edges of a bulk crystal in our DFT code (20 atoms): 62 s on 60 vCPUs (AMD EPYC).", "r²SCAN+rVV10 relaxation of a slab in our DFT code, 4 runs (80 to 206 atoms): 243 to 3,487 s each on 16 vCPUs (AMD EPYC, Intel Xeon).", "r²SCAN+rVV10 single point of a slab in our DFT code, 4 runs (80 to 206 atoms): 85 to 389 s each on 16 vCPUs (AMD EPYC, Intel Xeon).", "r²SCAN+rVV10 relaxation of a slab in our DFT code (126 atoms): 35 s on 16 vCPUs (AMD EPYC).", "r²SCAN+rVV10 single point of a slab in our DFT code (126 atoms): 14 s on 16 vCPUs (AMD EPYC)."]}